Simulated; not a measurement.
{"formula": "CaPd2Bi2", "space_group": "P2_1/m", "property": "plasma frequency and Fermi velocity", "method": {"name": "r²SCAN", "program": "The DFT code and BoltzTraP2 26.3.1", "known_error": "In our tests on 28 metals, its plasma frequencies missed the measured ones by 13% in the median and were mostly too high, most of all in the magnets Fe and FeSn, at 1.7 and 2.6 times the measured."}, "notes": ["BoltzTraP2 interpolated the bands from 1695 irreducible k-points. The sums over the Fermi surface are at 300 K, without spin–orbit coupling. The plasma frequency is Drude's, unscreened. All electrons are taken to have one mean free path λ, which isn't calculated. Correlations that make electrons heavier are left out."], "caution": "The crystal's structure or ground state is in some doubt; see the notes after the results.", "structure": {"cell": {"a": 5.141, "b": 4.648, "c": 10.676, "beta": 103.3}, "sites": [["Ca", "2e", 0.3231, 0.25, 0.2201], ["Pd", "2e", 0.3183, 0.25, 0.6305], ["Pd", "2e", 0.8291, 0.25, 0.9988], ["Bi", "2e", 0.2665, 0.25, 0.8789], ["Bi", "2e", 0.763, 0.25, 0.5227]], "relaxed_in": "r²SCAN", "starting_structure": "a guess, made by putting other elements into another crystal's structure, and relaxing or resizing it with learned potentials"}, "values": {"plasma_frequency_eV": 3.91, "rms_fermi_velocity_1e5_m_per_s": 5.51, "resistivity_times_mean_free_path_1e-16_ohm_m2": 18.9, "lowest_plasma_frequency_eV": 2.63, "highest_plasma_frequency_eV": 4.56, "resistivity_times_mean_free_path_along_best_axis_1e-16_ohm_m2": 13.5, "resistivity_times_mean_free_path_along_worst_axis_1e-16_ohm_m2": 38.0}, "ground_state": {"method": "r²SCAN", "program": "dft", "energy_above_hull_meV_per_atom": 60, "magnetic_order": "none"}, "notes_on_the_results": {"notes": ["The plasma frequency is 4.56 eV along b, 4.25 at 10° from a and 2.63 at 10° from the normal to the ab plane, with a root mean square of 3.91. On their own k-mesh, these sums have 0.48 states per eV and atom at the Fermi level.", "The resistivity times λ is 13.5 × 10⁻¹⁶ Ω m² along b, 17.1 at 10° from a and 38.0 at 10° from the normal to the ab plane, with a harmonic mean of 18.9.", "The remaining notes are on the crystal's structure and ground state.", "The crystal's relaxation moved far from the starting structure."]}, "run_times": {"this_property": ["r²SCAN single point with band energies, 8 runs (10 atoms, 180 k-points): from 14 s (bands at 84 k-points) to 32 s (bands at 320 k-points) on 16 vCPUs (AMD EPYC), summing to 3.2 min.", "BoltzTraP2, band interpolation and Boltzmann transport, 4 runs (10 atoms, 7 bands): from 4 s (84 irreducible k-points) to 15 s (1,695 irreducible k-points) on 4 vCPUs (AMD EPYC), summing to 27 s.", "Together these used 53 vCPU-minutes."]}}